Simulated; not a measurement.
{"material": "F-43m GaSb(110) on F-43m TiCoSb(110)", "family": "junctions of semiconductors and insulators", "design": {"substrate": "TiCoSb", "film": "GaSb", "fit": 1}, "method": "One abrupt interface between two stoichiometric slabs in vacuum, at 0 K, with the film strained to the substrate. Indices are on the axes of each space group's standard setting. Each crystal was relaxed beforehand in r²SCAN+rVV10 in VASP. The learned potential PET-MAD ranked its faces and endings, and with D3 chose the arrangement, and but for magnetic metals and some other magnets set the film's thinning and inner displacements and each slab's far face, which DFT holds as they are. r²SCAN+rVV10 in our DFT code (PAW, 480 eV, dipole correction) relaxed up to 6 Å on each side of the interface, and the same atoms of each slab alone, for up to three pairs of endings. The values are those of the pair with the highest work of separation less the cost of its two cuts, which is the potential's less what the bare slabs gain in DFT. Band edges are those of the unstrained bulk crystals in HSE06, plus any spin–orbit shift from r²SCAN in VASP, lined up by the atoms' potentials in each slab's middle, and followed to the interface along any field there.", "check_against_measurements": {"summary": "The valence offsets were compared with published measurements on 103 pairs, whatever face was measured, and the conduction offsets on 40, many of them derived from measured gaps. They were 0.91 and 0.93 eV off (root mean square). Half of the valence offsets were within 0.38 eV, but 19 missed by over 1 eV, and the worst by 3.9 eV. Sorted afterwards, those with a face that is said to be made neutral by a partly filled plane, or with a warning of a field, did no better than predicting no change, and those with a gap of over 6 eV were about 1.2 eV off. The work and the dipole are unchecked. About a fifth of the library was added after this comparison: most of its magnets, ordered alloys and semimetals, every crystal of over 24 atoms, and those with Pr, Nd or a noble gas.", "properties": {"valence offset": {"bar": "missed, with a mean error in a change of 0.92 eV, against a bar of 0.35 and 1.76 for predicting no change", "least_change_taken_as_resolved": "0.95 eV"}, "conduction offset": {"bar": "missed, with a mean error in a change of 0.70 eV, against a bar of 0.35 and 1.42 for predicting no change", "least_change_taken_as_resolved": "0.95 eV"}}}, "known_limit": "Our DFT code often warns that a k-mesh, which is shifted off Γ, lacks the crystal's symmetry. For 107 bulk crystals with that warning, the HSE06 gaps were within 0.1 eV of VASP's. Its effect on the slabs is untested.", "warnings": ["Nothing tests how far the two crystals would react in time, or whether this interface could be grown. Other faces, endings or oxygen contents can give very different values."], "caution": "Some of these results are doubtful; see the notes after them.", "substrate": {"formula": "TiCoSb", "space_group": "F-43m", "lattice_lengths_A": [5.84, 5.84, 5.84], "face": "(110)", "cells_in_the_ending": 1, "outer_planes_before_relaxing": "TiCoSb, TiCoSb at 2.1 Å", "on_the_relaxed_bare_face": "each element's outermost atom lies at a depth of 0.0 Å for Sb, 0.4 Å for Ti and 0.4 Å for Co", "hse06_gap_eV": 1.4, "r2scan_rvv10_gap_without_spin_orbit_coupling_eV": 1.21, "spin_orbit_coupling_included": true, "bare_ionisation_energy_eV": 4.84, "bare_electron_affinity_eV": 3.44}, "film": {"formula": "GaSb", "space_group": "F-43m", "lattice_lengths_A": [6.11, 6.11, 6.11], "face": "(110)", "cells_in_the_ending": 1, "outer_planes_before_relaxing": "GaSb, GaSb at 2.2 Å", "on_the_relaxed_bare_face": "each element's outermost atom lies at a depth of 0.0 Å for Sb and 0.8 Å for Ga", "note": "The lattice lengths are the unstrained crystal's, and the bare levels the strained film's.", "hse06_gap_eV": 0.61, "r2scan_rvv10_gap_without_spin_orbit_coupling_eV": 0.49, "spin_orbit_coupling_included": true, "bare_ionisation_energy_eV": 4.44, "bare_electron_affinity_eV": 3.83}, "fit": "1 cell of GaSb(110) on 1 of TiCoSb(110), with [1-10] along [1-10], in 24.1 Å² and 55 atoms; the film is strained by −4.4% and −4.4% in the plane and +3.1% along its normal", "values": {"valence_offset_eV": 0.31, "conduction_offset_eV": -0.47, "work_of_separation_J_per_m2": 2.35, "shortest_distance_across_A": 2.49, "interface_dipole_eV": -0.08, "alignment": "straddling (type I), with the lower conduction edge in GaSb and the higher valence edge in GaSb"}, "standard_errors": {}, "definitions": {"valence_offset_eV": "The film's valence edge less the substrate's.", "conduction_offset_eV": "The film's conduction edge less the substrate's.", "work_of_separation_J_per_m2": "The energy to part the interface into two relaxed slabs, with the film still strained.", "shortest_distance_across_A": "The shortest distance between an atom of the substrate and one of the film.", "interface_dipole_eV": "How far joining raises the film's levels against the substrate's, from where a common vacuum level puts them."}, "search": ["the learned potential PET-MAD, with D3's dispersion, relaxed 32 placings, and has a work of separation of 2.42 J/m² for this one", "TiCoSb ends, before relaxing and in one cell of its face, in TiCoSb, TiCoSb at 2.1 Å", "GaSb ends, before relaxing and in one cell of its face, in GaSb, GaSb at 2.2 Å"], "other_endings": [], "bonding": "shortest distance across 2.49 Å (Sb–Co, the film's atom first); contacts within 1.17 times their covalent radii and 0.7 Å of both atoms' shortest: Sb–Co 4.1 per nm² at 2.49 Å, Ga–Sb 4.1 per nm² at 2.68 Å, Ga–Ti 4.1 per nm² at 2.71 Å, Sb–Ti 8.3 per nm² at 2.96 Å", "structure": {"cell_A": [[4.129, 0.0, 0.0], [0.0, 5.84, 0.0], [0.0, 0.0, 60.48]], "symbols": "Ti Co Sb Ti Co Sb Ti Co Sb Ti Co Sb Ti Co Sb Ti Co Sb Ti Co Sb Ti Co Sb Ti Co Sb Ti Co Sb Ti Co Sb Ga Sb Ga Sb Ga Sb Ga Sb Ga Sb Ga Sb Ga Sb Ga Sb Ga Sb Ga Sb Ga Sb", "substrate_atoms": 33, "positions_from_the_learned_potential_A": [[4.13, 5.75, 7.8], [2.06, 4.3, 7.83], [4.13, 2.81, 7.49], [2.07, 2.92, 9.64], [4.13, 1.41, 9.71], [2.06, 5.84, 9.76], [0.0, 5.83, 11.79], [2.06, 4.37, 11.8], [4.13, 2.91, 11.75], [2.06, 2.92, 13.83], [0.0, 1.46, 13.83], [2.06, 0.0, 13.83], [0.0, 0.0, 15.89], [2.06, 4.38, 15.89], [0.0, 2.92, 15.89], [2.06, 2.92, 17.96], [0.0, 1.46, 17.96], [2.06, 0.0, 17.96], [0.0, 0.0, 20.02], [2.06, 4.38, 20.02], [0.0, 2.92, 20.02], [2.06, 2.92, 22.08], [0.0, 1.46, 22.08], [2.06, 0.0, 22.08], [0.0, 5.83, 24.13], [2.06, 4.37, 24.11], [4.13, 2.91, 24.15], [2.06, 2.91, 26.21], [4.13, 1.44, 26.2], [2.07, 0.0, 26.15], [0.0, 5.77, 28.18], [2.06, 4.4, 28.16], [4.13, 2.91, 28.27], [4.13, 0.83, 52.16], [2.06, 5.37, 52.99], [2.07, 4.27, 50.57], [0.0, 2.71, 50.38], [0.0, 1.3, 48.18], [2.07, 5.6, 48.25], [2.07, 4.25, 45.99], [0.0, 2.71, 45.98], [0.0, 1.33, 43.76], [2.07, 5.63, 43.76], [2.07, 4.25, 41.53], [0.0, 2.71, 41.53], [0.0, 1.33, 39.31], [2.07, 5.63, 39.31], [2.07, 4.25, 37.08], [0.0, 2.71, 37.08], [0.0, 1.32, 34.88], [2.07, 5.62, 34.85], [2.07, 4.27, 32.61], [0.0, 2.73, 32.67], [4.13, 1.39, 30.47], [2.06, 5.57, 30.34]], "relaxed_positions_A": [[4.13, 5.75, 7.8], [2.06, 4.3, 7.83], [4.13, 2.81, 7.49], [2.07, 2.92, 9.64], [4.13, 1.41, 9.71], [2.06, 5.84, 9.76], [0.0, 5.83, 11.79], [2.06, 4.37, 11.8], [4.13, 2.91, 11.75], [2.06, 2.92, 13.83], [0.0, 1.46, 13.83], [2.06, 0.0, 13.83], [0.0, 0.0, 15.89], [2.06, 4.38, 15.89], [0.0, 2.92, 15.89], [2.06, 2.92, 17.96], [0.0, 1.46, 17.96], [2.06, 0.0, 17.96], [0.0, 0.0, 20.02], [2.06, 4.38, 20.02], [0.0, 2.92, 20.02], [2.06, 2.92, 22.08], [0.0, 1.46, 22.08], [2.06, 0.0, 22.08], [0.0, 5.83, 24.14], [2.06, 4.38, 24.14], [4.13, 2.91, 24.15], [2.06, 2.92, 26.23], [4.13, 1.44, 26.22], [2.06, 0.01, 26.18], [0.0, 5.79, 28.25], [2.06, 4.4, 28.17], [4.13, 2.92, 28.28], [4.12, 0.84, 52.22], [2.06, 5.38, 53.06], [2.06, 4.29, 50.63], [-0.0, 2.72, 50.44], [0.0, 1.32, 48.24], [2.06, 5.61, 48.31], [2.07, 4.26, 46.05], [0.0, 2.72, 46.05], [0.0, 1.34, 43.82], [2.07, 5.64, 43.82], [2.07, 4.26, 41.6], [0.0, 2.72, 41.6], [0.0, 1.34, 39.37], [2.07, 5.64, 39.37], [2.07, 4.26, 37.14], [0.0, 2.72, 37.14], [0.0, 1.33, 34.93], [2.07, 5.64, 34.91], [2.07, 4.31, 32.65], [0.0, 2.76, 32.73], [4.13, 1.44, 30.52], [2.06, 5.58, 30.36]], "largest_force_eV_per_A": 0.011}, "notes_on_the_results": {"warnings": ["Alone, the slab of TiCoSb has states deep in its gap, as a face that isn't fully reconstructed does. Its bare levels, the dipole and the work may therefore be far from a real surface's, and so may the line-up where the crystals hardly bond."]}, "run_times": ["structure search with the learned potential PET-MAD and D3 (55 atoms): 153 s on 16 vCPUs (AMD EPYC).", "r²SCAN+rVV10 potentials and edges of a bulk crystal in our DFT code, 2 runs (2 to 3 atoms): 4 to 10 s each on 16 vCPUs (AMD EPYC, Intel Xeon).", "HSE06 band edges of a bulk crystal in our DFT code, 2 runs (2 to 3 atoms): 8 to 9 s each on 16 vCPUs (AMD EPYC).", "r²SCAN+rVV10 relaxation of a slab in our DFT code, 3 runs (22 to 55 atoms): 49 to 260 s each on 16 vCPUs (AMD EPYC, Intel Xeon).", "r²SCAN+rVV10 single point of a slab in our DFT code, 3 runs (22 to 55 atoms): 21 to 123 s each on 16 vCPUs (AMD EPYC, Intel Xeon)."]}